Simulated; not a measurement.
{"property": "nucleation of a metal on a surface: a small cluster, flat against heaped", "metal": "Sb", "atoms": 3, "substrate": "TiN(111), with a full layer of O in the places of the next N", "series": ["Sb clusters on TiN(111), with a full layer of O in the places of the next N, by the number of atoms", "Clusters of 3 atoms on TiN(111), with a full layer of O in the places of the next N, by the metal", "Clusters of 3 Sb atoms, by the substrate"], "slab": "The slab was cut from the bulk crystal, with 7 atomic layers, of which 4 are Ti. The lowest 3 are held at the bulk's places. A held layer of O covers its back. Its cell has 108 atoms. The full, ordered layer is an idealised ending.", "method": "Plane-wave PAW DFT, with a dipole correction, a 3×3 k-mesh and 0.15 eV of Gaussian smearing, from which the energies are extrapolated to none. r²SCAN+rVV10 (cutoff 570 eV) chose the structures. RPBE (510 eV) and PBEsol (510 eV) relaxed those again wherever they give a value, with no wider search. All are on r²SCAN+rVV10's lattice. In the DFT code each final energy had a search for lower electronic states with collinear spins, which doesn't try every magnetic order. There is no spin–orbit, zero-point or thermal term, and no vibrations were calculated. The free atom is in each method's lowest state, which needn't be the real atom's.", "search": "The learned potentials PET-MAD-S v1.6.0 and PET-OMat-S v1.0.0 (with D3) and a third one relaxed 390 random, grown and altered starts, and any that split or came within 4.3 Å of its periodic image was dropped. r²SCAN+rVV10 at 450 eV on a 2×2 k-mesh shifted off Γ began to relax 14 of their low structures, and went on with 9, of which 5 had the full settings. A potential also chose some of the relaxations' steps, but every structure here ends on DFT's own forces (at most 0.06 eV/Å, or 0.08 in the other relaxed methods).", "definitions": "A cluster is heaped if an atom sits on top of others, or stands over 1.2 Å above one and clearly further from the slab, so an upright one counts. Any other is called flat, and can be tilted, puckered or even three-dimensional. Either may be a saddle. One under which a bond of the slab has parted counts apart, as reacted. Reactions, alloying and defects weren't searched for. But for their difference, the energies are of the lower of flat and heaped, and a positive binding is a gain.", "known_errors": "This method missed our own marks against measurements. In r²SCAN+rVV10, dimers' binding on metals had a median error of 47% (0.09 eV; always guessing the measured median gives 34%), too strong in 6 of 14, with the right sign in 10 of 11 changes over 0.1 eV. Lone atoms' binding, nearly all on metals, had a median error of 26% (0.53 eV; always guessing the measured median gives 15%), too strong in 21 of 26, with the right sign in 48 of 62 changes over 0.1 eV. Whether the flat cluster of six is the lower gave the observed wetting in 50 of 59 pairs, and wrongly said 'wets' in 9 and 'does not wet' in 0, while guessing that metals alone are wetted gets 50. No nitride, silica or passivated face was among these. A search of twice the effort from another seed, on 25 random pairs of this sort, ended over 0.1 eV lower for 8 of 129 structures and as much higher for 1 (by at most 1.2 eV, or 11% of that one's binding against free atoms). It found 6 forms that the first hadn't, and missed 3. With a denser mesh (and a metal one layer thicker) or a wider sheet, the binding per atom of 12 clusters of four against free atoms moved by at most 0.09 eV (2%). Heaped less flat moved by at most 0.11 eV (10% of its mean size), but for one case whose new search missed the lowest heap, by 2.0 eV.", "energies_eV": {"heaped less flat, for the whole cluster (positive if flat is lower)": {"r²SCAN+rVV10": 1.22, "RPBE": 1.26, "PBEsol": 1.2}, "binding per atom, against lone adatoms": {"r²SCAN+rVV10": 1.58, "RPBE": 1.58, "PBEsol": 1.45}, "binding of the last atom, against a lone adatom": {"r²SCAN+rVV10": 2.65, "RPBE": 2.71, "PBEsol": 2.47}, "binding per atom, against free atoms": {"r²SCAN+rVV10": 2.22, "RPBE": 1.81, "PBEsol": 2.48}}, "agreement_on_the_sign": {"heaped less flat, for the whole cluster (positive if flat is lower)": "all 3 methods agree", "binding per atom, against lone adatoms": "all 3 methods agree"}, "structures_in_r²SCAN+rVV10": {"surface_cell_ang": [[10.35, 0.0], [-5.17, 8.96]], "flat": {"shape": "planar", "raised_atoms": 0, "distances_between_neighbours_ang": [2.72, 2.72, 2.78], "each_atom's_nearest_in_the_slab_ang": ["O 3.04", "O 2.36", "O 2.36"], "heights_over_the_clean_slab's_highest_atom_but_H_ang": [3.01, 2.44, 2.44], "largest_move_of_a_slab_atom_but_H_ang": 0.09, "bader_charge_e": 0.84, "atoms'_Hirshfeld_moments_muB": [0.0, 0.0, 0.0], "moment_of_the_cell_muB": 0.0, "work_function_eV": 4.68, "binding_within_the_cluster_lifted_off_and_frozen_eV": 5.15, "binding_of_that_frozen_cluster_to_the_slab_eV": 1.51, "distance_to_its_periodic_image_ang": 8.1, "atoms_from_its_middle_ang": ["Sb -0.76 -1.31 0.38", "Sb 1.58 -0.04 -0.19", "Sb -0.82 1.35 -0.19"], "nearest_slab_atoms_ang": ["O 1.59 -0.23 -2.54", "O -0.99 1.26 -2.54", "O -1.00 -1.73 -2.62"]}, "heaped": {"shape": "planar", "raised_atoms": 1, "distances_between_neighbours_ang": [2.68, 2.68], "each_atom's_nearest_in_the_slab_ang": ["O 2.09", "O 3.84", "O 2.09"], "heights_over_the_clean_slab's_highest_atom_but_H_ang": [2.15, 3.69, 2.15], "largest_move_of_a_slab_atom_but_H_ang": 0.16, "bader_charge_e": 1.26, "atoms'_Hirshfeld_moments_muB": [0.4, -0.2, 0.4], "moment_of_the_cell_muB": 0.7, "work_function_eV": 4.47, "binding_within_the_cluster_lifted_off_and_frozen_eV": 4.04, "binding_of_that_frozen_cluster_to_the_slab_eV": 1.4, "distance_to_its_periodic_image_ang": 6.9, "atoms_from_its_middle_ang": ["Sb -1.89 1.10 -0.51", "Sb -0.01 -0.01 1.02", "Sb 1.90 -1.09 -0.51"], "nearest_slab_atoms_ang": ["O 1.34 -0.74 -2.50", "O -1.31 0.79 -2.50", "O -3.86 2.27 -2.65", "O 3.89 -2.21 -2.65", "Ti 2.19 -2.25 -3.69", "Ti -3.04 0.77 -3.69"]}}, "lone_adatom": {"binding_against_the_free_atom_eV": {"r²SCAN+rVV10": 0.64, "RPBE": 0.23, "PBEsol": 1.04}, "in_r²SCAN+rVV10": {"each_atom's_nearest_in_the_slab_ang": ["O 2.05, O 2.05"], "heights_over_the_clean_slab's_highest_atom_but_H_ang": [1.72], "largest_move_of_a_slab_atom_but_H_ang": 0.23, "bader_charge_e": 1.3, "atoms'_Hirshfeld_moments_muB": [0.8], "moment_of_the_cell_muB": 0.9, "work_function_eV": 4.32}}, "free_atom's_unpaired_electrons": {"r²SCAN+rVV10": 3.0, "RPBE": 3.0, "PBEsol": 3.0}, "clean_slab_in_r²SCAN+rVV10": {"work_function_eV": 5.64}, "other_runs": "Those of the lone adatom, the clean slab and the other references are in this pair's record of two atoms, and each smaller cluster's in its own.", "run_times": ["relaxations with a learned potential, and not DFT, 4 runs (111 atoms): 1 to 15 s each on one shared H100.", "search for a cluster's structures on the learned potential PET-MAD-S v1.6.0 (111 atoms): 611 s on 8 vCPUs (AMD EPYC).", "search for a cluster's structures on the learned potential PET-OMat-S v1.0.0 (111 atoms): 526 s on 8 vCPUs (AMD EPYC).", "r²SCAN+rVV10 points of a first look at a cluster, in the DFT code, 6 runs (111 atoms): 77 to 189 s each on 8 vCPUs (AMD EPYC, AMD EPYC 9755, Intel Xeon).", "r²SCAN+rVV10 points of a first look at a cluster (first steps chosen on PET-MAD-S v1.6.0, corrected to them), in the DFT code, 2 runs (111 atoms): 104 to 107 s each on 8 vCPUs (AMD EPYC 9755).", "r²SCAN+rVV10 points of a first look at a cluster (first steps chosen on PET-OMat-S v1.0.0, corrected to them), in the DFT code, 6 runs (111 atoms): 74 to 157 s each on 8 vCPUs (AMD EPYC, AMD EPYC 9755, Intel Xeon).", "r²SCAN+rVV10 points that relax a cluster (first steps chosen on PET-MAD-S v1.6.0, corrected to them), in the DFT code, 2 runs (111 atoms): 153 to 578 s each on 8 vCPUs (AMD EPYC, Intel Xeon).", "r²SCAN+rVV10 points that relax a cluster, in the DFT code, 2 runs (111 atoms): 519 to 566 s each on 8 vCPUs (AMD EPYC, Intel Xeon).", "r²SCAN+rVV10 points that relax a cluster, with the search for lower states (first steps chosen on PET-OMat-S v1.0.0, corrected to them), in the DFT code, 2 runs (111 atoms): 739 to 901 s each on 32 vCPUs (AMD EPYC, Intel Xeon).", "r²SCAN+rVV10 points that relax a cluster, with the search for lower states, in the DFT code, 3 runs (111 atoms): 475 to 2,175 s each on 32 vCPUs (AMD EPYC, Intel Xeon).", "RPBE points that relax a cluster, with the search for lower states (first steps chosen on PET-OMat-S v1.0.0, corrected to them), in the DFT code (111 atoms): 552 s on 32 vCPUs (AMD EPYC).", "PBEsol points that relax a cluster, with the search for lower states (first steps chosen on PET-OMat-S v1.0.0, corrected to them), in the DFT code (111 atoms): 205 s on 32 vCPUs (AMD EPYC).", "r²SCAN+rVV10 single points of a cluster lifted off its slab, with the search for lower states, in the DFT code, 2 runs (3 atoms): 79 to 88 s each on 8 vCPUs (AMD EPYC 9755).", "RPBE points that relax a cluster, with the search for lower states, in the DFT code (111 atoms): 494 s on 32 vCPUs (AMD EPYC).", "PBEsol points that relax a cluster, with the search for lower states, in the DFT code (111 atoms): 381 s on 32 vCPUs (Intel Xeon)."]}